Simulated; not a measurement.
{"material": "Fm-3m VH₂(111) on Fm-3m HfO₂(111)", "family": "metals on semiconductors and insulators", "design": {"substrate": "HfO2 Fm-3m", "film": "VH2", "fit": 1}, "method": "One abrupt interface between two stoichiometric slabs in vacuum, at 0 K, with the film strained to the substrate. Indices are on the axes of each space group's standard setting. Each crystal was relaxed beforehand in r²SCAN+rVV10 in VASP. The learned potential PET-MAD ranked its faces and endings, and with D3 chose the arrangement, and but for magnetic metals and some other magnets set the film's thinning and inner displacements and each slab's far face, which DFT holds as they are. r²SCAN+rVV10 in our DFT code (PAW, 480 eV, dipole correction) relaxed up to 6 Å on each side of the interface, and the same atoms of each slab alone, for up to three pairs of endings. The values are those of the pair with the highest work of separation less the cost of its two cuts, which is the potential's less what the bare slabs gain in DFT. Band edges are those of the unstrained bulk crystals in HSE06, plus any spin–orbit shift from r²SCAN in VASP, lined up by the atoms' potentials in each slab's middle, and followed to the interface along any field there.", "check_against_measurements": {"summary": "The barriers were compared with published measurements on 249 pairs, whatever face was measured and with a pair's two barriers related by its measured gap, and were 0.45 eV off for electrons and 0.53 for holes (root mean square), with the largest misses on wide gaps. Their differences between two substrates under one metal beat predicting none, though for electrons only narrowly without the gaps of over 5 eV, but those between two metals on one substrate didn't: they were 0.44 eV off against 0.38, though 70% of those measured at 0.2 eV or more had the right sign. The works were compared with those of 62 pairs, mostly from liquid drops on ceramics or glass and then raised by 28% (the median by which the solid metals' calculated surface energies exceed their liquids' measured surface tensions), and were 0.76 J/m² too high on average, most of all on nitrides, SiC and diamond, and their differences were worse than predicting none (1.04 against 0.54 J/m²). The dipole is unchecked. Where two metals' barriers were calculated to differ by 0.65 eV or more, the measured difference was typically a third of that, so a ranking of metals is the calculation's, and may not hold in real contacts. The 25 electron barriers that were calculated at 0.6 eV or less, with 1.5 eV or more for holes, were 0.5 eV too low on average. About a fifth of the library was added after this comparison: most of its magnets, ordered alloys and semimetals, every crystal of over 24 atoms, and those with Pr, Nd or a noble gas. Eleven electron barriers with those metals, seven of them Cr's, were then 0.77 eV off, or 0.43 without Cr on BN, which was 2.2 eV too low. Three more were stopped unfinished.", "properties": {"electron barrier": {"bar": "missed, with an error in a change of substrate of 0.63 eV, against a bar of 0.40 and 1.31 for predicting no change", "least_change_taken_as_resolved": "0.65 eV"}, "hole barrier": {"bar": "missed, with an error in a change of substrate of 0.80 eV, against a bar of 0.40 and 1.71 for predicting no change", "least_change_taken_as_resolved": "0.8 eV"}}, "failed": {"a barrier's change between two metals on one substrate": "an error of 0.44 eV, against a bar of 0.40 and 0.38 for predicting no change", "work of separation": "an error in a change of 1.04 J/m², against a bar of 0.45 and 0.54 for predicting no change"}}, "known_limit": "Against measurements of liquid metals on crystals with a gap, this method's works of separation did worse than predicting no change. They are those of ideal, clean faces, and can be many times the measured ones, above all on diamond, SiC and nitrides. Our DFT code often warns that a k-mesh, which is shifted off Γ, lacks the crystal's symmetry. For 107 bulk crystals with that warning, the HSE06 gaps were within 0.1 eV of VASP's. Its effect on the slabs is untested.", "warnings": ["VH₂ is taken to have no magnetic order, and so has no spin here, whether or not r²SCAN would give it a moment.", "Nothing tests how far the two crystals would react in time, or whether this interface could be grown. Other faces, endings or oxygen contents can give very different values."], "caution": "Some of these results are doubtful; see the notes after them.", "substrate": {"formula": "HfO2", "space_group": "Fm-3m", "lattice_lengths_A": [5.038, 5.038, 5.038], "face": "(111)", "cells_in_the_ending": 1, "outer_planes_before_relaxing": "O, Hf at 0.7 Å, O at 1.5 Å, O at 2.9 Å", "on_the_relaxed_bare_face": "each element's outermost atom lies at a depth of 0.0 Å for O and 0.8 Å for Hf", "hse06_gap_eV": 5.43, "r2scan_rvv10_gap_without_spin_orbit_coupling_eV": 4.29, "spin_orbit_coupling_included": true, "bare_ionisation_energy_eV": 7.87, "bare_electron_affinity_eV": 2.43}, "film": {"formula": "VH2", "space_group": "Fm-3m", "lattice_lengths_A": [4.182, 4.182, 4.182], "face": "(111)", "cells_in_the_ending": 1, "outer_planes_before_relaxing": "H, V at 0.6 Å, H at 1.2 Å, H at 2.4 Å", "on_the_relaxed_bare_face": "each element's outermost atom lies at a depth of 0.0 Å for H and 0.8 Å for V", "note": "The lattice lengths are the unstrained crystal's, and the bare levels the strained film's.", "bare_work_function_eV": 4.36}, "fit": "4 cells of VH₂(111) on 3 of HfO₂(111), with [1-10] along [1-21], in 33.0 Å² and 111 atoms; the film is strained by +4.3% and +4.3% in the plane and −2.9% along its normal", "values": {"electron_barrier_eV": 1.61, "hole_barrier_eV": 3.82, "work_of_separation_J_per_m2": 0.89, "shortest_distance_across_A": 1.91, "interface_dipole_eV": 0.32}, "standard_errors": {}, "definitions": {"electron_barrier_eV": "The substrate's conduction edge less the Fermi level.", "hole_barrier_eV": "The Fermi level less the substrate's valence edge.", "work_of_separation_J_per_m2": "The energy to part the interface into two relaxed slabs, with the film still strained.", "shortest_distance_across_A": "The shortest distance between an atom of the substrate and one of the film.", "interface_dipole_eV": "How far joining raises the film's levels against the substrate's, from where a common vacuum level puts them."}, "search": ["the learned potential PET-MAD, with D3's dispersion, relaxed 32 placings, and has a work of separation of 1.31 J/m² for this one", "HfO₂ ends, before relaxing and in one cell of its face, in O, Hf at 0.7 Å, O at 1.5 Å, O at 2.9 Å", "VH₂ ends, before relaxing and in one cell of its face, in H, V at 0.6 Å, H at 1.2 Å, H at 2.4 Å"], "other_endings": [], "bonding": "shortest distance across 1.91 Å (H–Hf, the film's atom first); contacts within 1.17 times their covalent radii and 0.7 Å of both atoms' shortest: H–Hf 6.1 per nm² at 1.91–2.35 Å, V–O 9.1 per nm² at 1.95–2.47 Å", "structure": {"cell_A": [[0.0, 6.17, 0.0], [-5.344, -3.085, 0.0], [0.0, 0.0, 43.2]], "symbols": "O Hf O O Hf O O Hf O O Hf O O Hf O O Hf O O Hf O O Hf O O Hf O O Hf O O Hf O O Hf O O Hf O O Hf O O Hf O O Hf O O Hf O O Hf O O Hf O O Hf O O Hf O H V H H V H H V H H V H H V H H V H H V H H V H H V H H V H H V H H V H H V H H V H H V H H V H", "substrate_atoms": 63, "positions_from_the_learned_potential_A": [[-3.56, 2.06, 7.28], [-3.57, -0.01, 8.08], [-1.78, 1.03, 8.81], [-3.56, -0.0, 10.21], [-1.79, 1.03, 10.95], [-3.56, 2.06, 11.68], [-1.78, 1.03, 13.15], [-3.56, 2.06, 13.88], [-3.56, 0.0, 14.6], [-3.56, 2.06, 16.06], [-3.56, 0.0, 16.79], [-1.78, 1.03, 17.51], [-3.56, 0.0, 18.97], [-1.78, 1.03, 19.69], [-3.56, 2.06, 20.42], [-1.75, 1.02, 21.91], [-3.57, 2.07, 22.59], [-3.5, 0.09, 23.44], [-3.46, 2.2, 24.94], [-3.55, 0.02, 25.54], [-1.72, 0.94, 26.4], [-5.34, -1.03, 7.28], [-0.0, 6.16, 8.08], [-3.56, 4.11, 8.81], [-5.34, 3.08, 10.21], [-3.57, -2.06, 10.95], [-0.0, 2.06, 11.68], [-3.56, -2.06, 13.15], [-5.34, -1.03, 13.88], [-0.0, 0.0, 14.6], [-5.34, -1.03, 16.06], [-0.0, 0.0, 16.79], [-3.56, -2.06, 17.51], [-0.0, 0.0, 18.97], [-3.56, 4.11, 19.69], [-5.34, -1.03, 20.42], [-3.61, -2.03, 21.95], [-0.02, 2.08, 22.54], [-0.03, 6.04, 23.44], [-0.02, 2.04, 24.67], [-5.34, 3.04, 25.54], [-4.11, -1.77, 26.55], [-1.78, 5.14, 7.28], [-1.78, 3.08, 8.08], [-5.34, 1.03, 8.81], [-1.78, 3.08, 10.21], [-0.01, 4.11, 10.95], [-1.78, 5.14, 11.68], [-0.0, 4.11, 13.15], [-1.78, -1.03, 13.88], [-1.78, 3.09, 14.6], [-1.78, -1.03, 16.06], [-1.78, 3.09, 16.79], [-0.0, 4.11, 17.51], [-1.78, 3.09, 18.97], [0.0, 4.11, 19.69], [-1.78, -1.03, 20.42], [-5.32, 1.01, 21.89], [-1.79, -1.03, 22.58], [-1.8, 3.11, 23.28], [-1.88, 5.01, 24.95], [-1.63, 3.02, 25.43], [-5.24, 1.02, 26.3], [-3.67, 2.69, 35.92], [-4.56, 1.14, 35.21], [-2.78, 1.15, 34.81], [-4.58, 1.16, 33.48], [-2.8, 1.16, 32.98], [-3.69, 2.7, 32.44], [-2.8, 1.15, 31.18], [-3.68, 2.7, 30.62], [-4.59, 1.16, 30.15], [-3.68, 2.69, 28.83], [-4.8, 1.15, 28.37], [-3.18, 1.13, 27.83], [-3.67, -0.4, 35.92], [-4.56, -1.94, 35.21], [-2.78, 4.23, 34.81], [-4.58, -1.92, 33.48], [-2.8, 4.25, 32.98], [-3.69, -0.38, 32.44], [-2.79, 4.24, 31.17], [-3.69, -0.39, 30.63], [-4.56, -1.93, 30.24], [-3.66, -0.37, 28.83], [-4.46, -1.89, 28.44], [-2.22, 3.51, 27.26], [-1.0, 4.23, 35.92], [-1.89, 2.68, 35.21], [-0.11, 2.69, 34.81], [-1.91, 2.7, 33.48], [-0.13, 2.7, 32.98], [-1.02, 4.25, 32.44], [-0.13, 2.71, 31.18], [-1.02, 4.25, 30.59], [-1.9, 2.69, 30.17], [-1.22, 4.3, 28.83], [-1.92, 2.32, 28.41], [-0.19, 2.62, 28.06], [-1.0, 1.14, 35.92], [-1.89, -0.4, 35.21], [-0.11, 5.77, 34.81], [-1.91, -0.38, 33.48], [-0.13, 5.79, 32.98], [-1.02, 1.16, 32.44], [-0.12, 5.77, 31.18], [-1.0, 1.14, 30.72], [-1.92, -0.39, 30.16], [-0.79, 1.1, 29.0], [-1.93, -0.06, 28.37], [-0.14, 5.86, 27.85]], "relaxed_positions_A": [[-3.56, 2.06, 7.28], [-3.57, -0.01, 8.08], [-1.78, 1.03, 8.81], [-3.56, -0.0, 10.21], [-1.79, 1.03, 10.95], [-3.56, 2.06, 11.68], [-1.78, 1.03, 13.15], [-3.56, 2.06, 13.88], [-3.56, 0.0, 14.6], [-3.56, 2.06, 16.06], [-3.56, 0.0, 16.79], [-1.78, 1.03, 17.51], [-3.56, 0.0, 18.97], [-1.78, 1.03, 19.69], [-3.56, 2.06, 20.42], [-1.74, 1.0, 21.87], [-3.57, 2.08, 22.65], [-3.47, 0.12, 23.44], [-3.47, 2.29, 24.89], [-3.54, -0.0, 25.57], [-1.76, 0.88, 26.24], [-5.34, -1.03, 7.28], [-0.0, 6.16, 8.08], [-3.56, 4.11, 8.81], [-5.34, 3.08, 10.21], [-3.57, -2.06, 10.95], [-0.0, 2.06, 11.68], [-3.56, -2.06, 13.15], [-5.34, -1.03, 13.88], [0.0, 0.0, 14.6], [-5.34, -1.03, 16.06], [0.0, 0.0, 16.79], [-3.56, -2.06, 17.51], [0.0, 0.0, 18.97], [-3.56, 4.11, 19.69], [-5.34, -1.03, 20.42], [-3.62, -2.03, 21.94], [-0.04, 2.07, 22.55], [-0.07, 6.03, 23.45], [0.02, 2.05, 24.63], [-5.34, 3.05, 25.6], [-4.26, -1.66, 26.6], [-1.78, 5.14, 7.28], [-1.78, 3.08, 8.08], [-5.34, 1.03, 8.81], [-1.78, 3.08, 10.21], [-0.01, 4.11, 10.95], [-1.78, 5.14, 11.68], [0.0, 4.11, 13.15], [-1.78, -1.03, 13.88], [-1.78, 3.09, 14.6], [-1.78, -1.03, 16.06], [-1.78, 3.09, 16.79], [0.0, 4.11, 17.51], [-1.78, 3.09, 18.97], [0.0, 4.11, 19.69], [-1.78, -1.03, 20.42], [-5.31, 1.01, 21.87], [-1.8, -1.04, 22.66], [-1.77, 3.07, 23.23], [-1.93, 4.91, 24.9], [-1.6, 2.96, 25.46], [-5.2, 1.06, 26.29], [-3.78, 2.83, 36.08], [-4.67, 1.28, 35.37], [-2.89, 1.29, 34.97], [-4.69, 1.3, 33.64], [-2.91, 1.3, 33.14], [-3.8, 2.84, 32.6], [-2.92, 1.31, 31.33], [-3.81, 2.88, 30.81], [-4.69, 1.33, 30.26], [-3.82, 2.94, 29.0], [-4.76, 1.34, 28.49], [-2.98, 1.53, 28.04], [-3.78, -0.26, 36.08], [-4.67, -1.8, 35.37], [-2.89, 4.37, 34.97], [-4.69, -1.78, 33.64], [-2.91, 4.39, 33.14], [-3.8, -0.24, 32.6], [-2.91, 4.43, 31.34], [-3.81, -0.22, 30.76], [-4.69, -1.75, 30.31], [-3.73, -0.16, 28.92], [-4.6, -1.7, 28.52], [-2.28, 3.5, 27.15], [-1.11, 4.37, 36.08], [-2.0, 2.82, 35.37], [-0.22, 2.83, 34.97], [-2.02, 2.84, 33.64], [-0.24, 2.84, 33.14], [-1.13, 4.39, 32.6], [-0.23, 2.85, 31.33], [-1.12, 4.4, 30.79], [-2.02, 2.86, 30.46], [-1.22, 4.59, 28.91], [-2.05, 3.01, 28.73], [-0.32, 2.9, 28.12], [-1.11, 1.28, 36.08], [-2.0, -0.26, 35.37], [-0.22, 5.91, 34.97], [-2.02, -0.24, 33.64], [-0.24, 5.93, 33.14], [-1.13, 1.3, 32.6], [-0.23, 5.93, 31.32], [-1.14, 1.29, 30.8], [-2.02, -0.22, 30.3], [-1.04, 1.51, 29.01], [-1.96, 0.11, 28.58], [-0.2, 6.05, 27.93]], "largest_force_eV_per_A": 0.06}, "notes_on_the_results": {"warnings": ["The joined cell has rearranged, moving an atom of H in VH₂ by 1.3 Å, and another search could end elsewhere.", "The crystals have begun to react or mix, and the values include that. These atoms have lost at least half of their shortest bonds to their own crystal, and are bonded to the other: 1 H of VH₂ (from V to Hf)."]}, "run_times": ["structure search with the learned potential PET-MAD and D3 (111 atoms): 261 s on 16 vCPUs (AMD EPYC).", "r²SCAN+rVV10 potentials and edges of a bulk crystal in our DFT code (3 atoms): 7 s on 16 vCPUs (Intel Xeon).", "HSE06 band edges of a bulk crystal in our DFT code (3 atoms): 8 s on 16 vCPUs (Intel Xeon).", "r²SCAN+rVV10 relaxation of a slab in our DFT code, 3 runs (48 to 111 atoms): 48 to 544 s each on 16 vCPUs (AMD EPYC, Intel Xeon).", "r²SCAN+rVV10 single point of a slab in our DFT code, 3 runs (48 to 111 atoms): 35 to 151 s each on 16 vCPUs (AMD EPYC, Intel Xeon)."]}